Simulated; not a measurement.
{"film": "amorphous In–Ga–Zn oxide (In:Ga:Zn = 5:1:6)", "defect": "one H in an oxygen vacancy", "series": "Single H atoms in oxygen vacancies in amorphous In–Ga–Zn oxide (In:Ga:Zn = 5:1:6), from site to site", "method": "Plane-wave PAW DFT in our DFT code, at the one k-point (¼, ¼, ¼) and at the film's own fixed lattice. r²SCAN found the structures, with the middle of a smooth cutoff at 330 eV in the searches and then at 540 eV. HSE06, DD-PBE0 and HISS are single points at those structures, at 510 eV. DD-PBE0 has 1/ε∞ = 0.256 of exact exchange, by the film's calculated ε∞, and HISS is a double range-separated hybrid. An even number of electrons was relaxed without spin, and then tested for a lower magnetic state in r²SCAN, but in the hybrids only at saddles with a narrow gap. \"HSE06, relaxed\" is no single point, but has each structure converged again in HSE06. At each charge DFT relaxed starting structures about the site, and for a full shell that stayed there a learned potential proposed more. The lowest form at the site was taken, which needn't be the lowest in the cell. Where hops were searched, it then settled, step by step, into any lower minimum that it reaches with its electrons kept, either over less than 0.2 eV or, if that minimum is no hop away, by a way no higher than its lowest hop. Values are for the settled form unless they say otherwise. Only forms with the H on metal were searched, and a hydroxyl beside trapped electrons may lie lower. Further electrons count as the defect's if a metal within 4.2 Å of the H has a good share of them, so their trap may be a new bond beside it. Some starts at −1 moved metals or an O by 1 to 3 Å to make room for one, and how fast such a form arises is unknown. The learned potential followed up only the first round of those starts, and only where that gave a new or lower form. A hop moves an O or H by over 1.5 Å to another site, or changes what an H is bonded to. It keeps any trapped electrons at every minimum and saddle on its way, and in r²SCAN has a barrier back of at least 0.15 eV. Its barrier is r²SCAN's highest saddle over the start, with no zero-point energy or correction for images. Where it has several, those within 0.1 eV of that one were tested too, and some lower ones, as where its prefactor is large. Its rate adds the waiting time over any of them that lengthens the wait by a quarter or more in some method. An untested one may still be the slowest. A rate is along that one way, and counts no time in any minimum but the start. A hop's end may fall further. A single hop may be undone, so these aren't the activation energies of diffusion. Climbing-image nudged elastic bands (NEBs) ran towards the likeliest neighbouring minima. A saddle was sought at each hump, and any that converged was relaxed down both sides, until saddles, or NEBs with no hump, joined the two ends, or a few rounds had run. The lowest hops found are given, with each sort of end in turn. Rates are from harmonic transition-state theory with quantum modes and no thermal expansion, times Skodje and Truhlar's tunnelling factor for a parabolic barrier. A prefactor is one saddle's rate divided by exp(−barrier/kT), so it includes the zero-point energy, which the barrier leaves out. Every method's rate has r²SCAN's prefactor, in which any other mode within 15 cm⁻¹ of zero counts as 15. The modes are the whole cell's, at the lower cutoff. Structures and charges are r²SCAN's. In, Ga and Zn count as bonded to O within 2.65, 2.35 and 2.5 Å, and to H within 2.45, 2.2 and 2.25. A bond to O is broken or made if it passes that by 0.15 Å on both sides. Coordinates are in Å from the O, the vacant site, the H or the middle of two H.", "film's_making": "The film is modelled by 7 cubic, periodic and stoichiometric cells of 162 atoms, with no surface and no hydrogen of their own. A learned potential cooled each from a melt, at 10 K/ps from 1,900 to 700 K, at no pressure. 1 more of this film's cells was dropped for beginning to crystallise. r²SCAN relaxed the cells to zero pressure, though a cube keeps a shear stress of about 1 GPa, and aged them: it put a vacancy (neutral, and +2) or a proton at each O, or a hydride beside each metal atom, relaxed, undid that and relaxed again, and kept any form that was over 0.04 eV lower with no O–O or metal–metal bond. A wider search can still find lower ones. A sputtered or ALD film isn't made so, and its structure may differ.", "known_errors": "At 34 sites r²SCAN's search was repeated with twice the effort and another seed. Of their 50 lowest barriers, 37 stayed within 0.05 eV. The rest moved by a median of 24%, and three several-fold, mostly as the defect began in another form. At the full cutoff and with opposite finite differences, 12 hops' r²SCAN prefactors moved by 0.08 of a decade (root mean square; 20%), but the harmonic approximation itself wasn't tested. Converged again in cells eight times as large, in r²SCAN at the lower cutoff, 61 barriers moved by 0.10 eV (root mean square; 12% of their mean), and most where the defect rearranges the film widely. Nine more had saddles whose filled level lay over r²SCAN's conduction edge or within 0.3 eV of it, and at least four of those ionised. Even with their electrons kept at the defect, the nine fell by 25% on average (17% in HSE06 at those structures), and two by over 75%. At the same structures, 31 r²SCAN barriers differed in VASP by 0.05 eV (root mean square; 6%). Against the RPA at the same structures, 36 barriers of defects with H were on average 12% lower in r²SCAN, and 7 to 8% in HSE06 and DD-PBE0, while HISS's scattered by 12%. For 24 of bare vacancies, the root mean square difference was 5% in HSE06 and DD-PBE0, 10% in r²SCAN and 14% in HISS.", "lab_check": "We found no measured barrier or rate that is known to be this defect's, so these values are unchecked. Models of films' anneals and transistors' drift that were built on like calculations have missed their tests against measurements.", "cell": {"atoms": "In30 Ga6 Zn36 O90", "side_Å": 12.73, "film's_density_g/cm³": 6.14}, "site": "cell 7, site 121 (In2Ga), an O that was chosen at random, apart from its cell's others, but its defect then led to a lower form of the cell, in which it needn't be a typical one", "charges": [{"charge": "+1", "start": {"vacant_O_site_in_the_perfect_film": {"its_metals_(and_how_many_O_each_has)": "Ga at 1.82 Å (4 O), In at 2.14 Å (5 O), In at 2.18 Å (5 O)", "Bader_charge_e": -1.29, "electron's_potential_energy_over_the_mean_at_O_eV": 0.08}, "hydrogen_is": "H on metal", "hydrogen": [{"nearest_O_Å": 2.69, "its_metals": "Ga at 1.58 Å (3 O)", "Bader_charge_e": -0.42}]}, "search": "36 relaxations at neighbouring places, 19 NEBs and 21 saddles", "ionising": "It can give electrons to the conduction band, as it becomes a hydroxyl. In r²SCAN the lowest such way found has its top 0.87 eV over the start. That is only an upper bound, and has no rate, since the band lies well over its true edge at this k-point. That way is lower than any hop that was found at this charge, so in r²SCAN it would probably ionise first.", "hops": [{"hop": "H moves among the metals", "saddles_on_the_way": 1, "H_moves_Å": [2.66], "film's_change": {"furthest_move": "O by 0.87 Å", "move_over_0.5_Å": "2 O", "bonds_broken": "1 In–O", "bonds_made": "1 Ga–O"}, "saddle": {"its_unstable_mode_moves_most": "H", "hydrogen": [{"nearest_O_Å": 2.365, "its_metals": "Zn at 1.75 Å (4 O), Ga at 2.16 Å (4 O), In at 2.34 Å (5 O)", "Bader_charge_e": -0.46}], "atoms_within_3.5_Å_of_the_moving_H_xyz": "H 0.00 0.00 0.00; Zn 1.72 -0.08 0.28; Ga 0.13 1.27 -1.75; In -0.53 -2.01 -1.08; O -1.35 -0.12 -1.94; O 1.27 1.38 1.68; O 1.49 -1.43 -1.46; O 2.01 1.39 -1.13; O -2.93 -0.27 0.94; In -0.35 2.60 1.95; In -3.08 0.76 -0.98; O -1.11 -2.31 2.21; Zn 0.96 0.27 3.26; O -0.61 2.93 -1.67", "imaginary_wavenumber_cm⁻¹": 419}, "end": {"hydrogen_is": "H on metal", "hydrogen": [{"nearest_O_Å": 2.545, "its_metals": "Zn at 1.80 Å (4 O), In at 1.88 Å (5 O)", "Bader_charge_e": -0.42}]}, "end_over_the_start_eV": {"r²SCAN": 0.57, "HSE06": 0.58, "DD-PBE0": 0.59, "HISS": 0.75, "HSE06, relaxed": 0.58}, "barrier_eV": {"r²SCAN": 0.99, "HSE06": 1.06, "DD-PBE0": 1.07, "HISS": 1.29, "HSE06, relaxed": 1.07}, "barrier's_range_across_methods": {"eV": 0.3, "percent_of_their_mean": 27}, "zero-point_change_eV": -0.09, "rates": {"100 °C": {"prefactor_THz": 63.0, "log10_of_the_rate_per_second": {"r²SCAN": 0.4, "HSE06": -0.5, "DD-PBE0": -0.7, "HISS": -3.7, "HSE06, relaxed": -0.6}, "range_in_decades": 4.0, "H's_rate_over_D's": 1.8}, "250 °C": {"prefactor_THz": 37.0, "log10_of_the_rate_per_second": {"r²SCAN": 4.0, "HSE06": 3.4, "DD-PBE0": 3.2, "HISS": 1.1, "HSE06, relaxed": 3.3}, "range_in_decades": 2.9, "H's_rate_over_D's": 1.6}, "400 °C": {"prefactor_THz": 29.0, "log10_of_the_rate_per_second": {"r²SCAN": 6.0, "HSE06": 5.5, "DD-PBE0": 5.4, "HISS": 3.8, "HSE06, relaxed": 5.5}, "range_in_decades": 2.2, "H's_rate_over_D's": 1.5}}}, {"hop": "from H on metal to a hydroxyl", "saddles_on_the_way": 1, "H_moves_Å": [2.22], "film's_change": {"furthest_move": "In by 0.98 Å", "move_over_0.5_Å": "1 In and 2 Zn", "bonds_broken": "1 In–O and 1 Zn–O", "bonds_made": "1 Zn–O"}, "saddle": {"its_unstable_mode_moves_most": "H", "hydrogen": [{"nearest_O_Å": 1.37, "next_O_Å": 2.52, "between_those_O_Å": 2.94, "nearest_O's_metals": "Zn at 2.04 Å (4 O), In at 2.13 Å (5 O), In at 2.21 Å (5 O)", "its_metals": "Ga at 1.70 Å (3 O), In at 2.42 Å (5 O)", "Bader_charge_e": 0.02}], "atoms_within_3.5_Å_of_the_moving_H_xyz": "H 0.00 0.00 0.00; O -0.73 -1.01 -0.57; Ga 1.18 1.18 -0.34; In -2.39 0.09 0.37; O 1.40 0.35 -2.06; In 0.26 -2.77 0.12; Zn -0.52 -1.28 -2.58; O 2.24 -1.92 0.00; O 3.05 0.90 0.18; O -2.07 -0.91 2.26; O 1.01 3.02 -0.61; Zn 2.83 -0.65 1.47; O 1.90 0.42 2.80", "imaginary_wavenumber_cm⁻¹": 1260}, "end": {"hydrogen_is": "a hydroxyl", "hydrogen": [{"nearest_O_Å": 1.0, "next_O_Å": 1.65, "between_those_O_Å": 2.63, "nearest_O's_metals": "Zn at 2.19 Å (5 O), In at 2.22 Å (5 O), In at 2.28 Å (6 O)", "Bader_charge_e": 0.61}], "trapped_electrons": {"of_the_highest_filled_level": "Ga with 3 O has 15% (and gains 0.59 e), In with 3 O has 15% (and gains 0.55 e)", "closest_of_those_metals": "Ga–In at 2.67 Å, against 3.35 in the perfect film"}}, "end_over_the_start_eV": {"r²SCAN": 0.06, "HSE06": 0.01, "DD-PBE0": 0.03, "HISS": 0.17, "HSE06, relaxed": 0.03}, "barrier_eV": {"r²SCAN": 1.0, "HSE06": 1.12, "DD-PBE0": 1.14, "HISS": 1.38, "HSE06, relaxed": 1.11}, "barrier's_range_across_methods": {"eV": 0.38, "percent_of_their_mean": 33}, "zero-point_change_eV": -0.08, "rates": {"100 °C": {"prefactor_THz": 91.0, "log10_of_the_rate_per_second": {"r²SCAN": 0.4, "HSE06": -1.1, "DD-PBE0": -1.5, "HISS": -4.7, "HSE06, relaxed": -1.1}, "range_in_decades": 5.1, "H's_rate_over_D's": 3.8}, "250 °C": {"prefactor_THz": 28.0, "log10_of_the_rate_per_second": {"r²SCAN": 3.8, "HSE06": 2.7, "DD-PBE0": 2.4, "HISS": 0.2, "HSE06, relaxed": 2.7}, "range_in_decades": 3.6, "H's_rate_over_D's": 2.2}, "400 °C": {"prefactor_THz": 18.0, "log10_of_the_rate_per_second": {"r²SCAN": 5.7, "HSE06": 4.9, "DD-PBE0": 4.7, "HISS": 2.9, "HSE06, relaxed": 4.9}, "range_in_decades": 2.8, "H's_rate_over_D's": 1.8}}}, {"hop": "from H on metal to a hydroxyl", "saddles_on_the_way": 1, "H_moves_Å": [2.26], "film's_change": {"furthest_move": "In by 1.04 Å", "move_over_0.5_Å": "1 In and 1 Zn", "bonds_broken": "1 In–O and 2 Zn–O"}, "saddle": {"its_unstable_mode_moves_most": "H", "hydrogen": [{"nearest_O_Å": 1.42, "next_O_Å": 2.39, "between_those_O_Å": 2.95, "nearest_O's_metals": "Zn at 2.07 Å (4 O), In at 2.13 Å (5 O), In at 2.18 Å (5 O)", "its_metals": "Ga at 1.70 Å (3 O), Zn at 2.24 Å (4 O)", "Bader_charge_e": 0.06}], "atoms_within_3.5_Å_of_the_moving_H_xyz": "H 0.00 0.00 0.00; O 0.81 -1.14 -0.26; Ga 0.08 1.58 -0.63; Zn 1.90 -0.13 1.18; O -2.00 -0.74 -1.08; O 2.05 1.36 -0.16; O 0.29 0.85 -2.38; In -0.94 -2.36 -0.28; O 0.96 0.93 2.53; In 1.43 -1.07 -2.36; In -3.30 0.51 0.00; O -0.28 3.37 -0.84; Zn -1.63 -0.82 -2.98", "imaginary_wavenumber_cm⁻¹": 1367}, "end": {"hydrogen_is": "a hydroxyl", "hydrogen": [{"nearest_O_Å": 0.976, "next_O_Å": 2.12, "between_those_O_Å": 2.79, "nearest_O's_metals": "Zn at 2.20 Å (4 O), In at 2.22 Å (5 O), In at 2.24 Å (5 O)", "Bader_charge_e": 0.55}], "trapped_electrons": {"of_the_highest_filled_level": "In with 3 O has 15% (and gains 0.55 e), Ga with 3 O has 14% (and gains 0.59 e)", "closest_of_those_metals": "In–Ga at 2.71 Å, against 3.35 in the perfect film"}}, "end_over_the_start_eV": {"r²SCAN": 0.65, "HSE06": 0.57, "DD-PBE0": 0.58, "HISS": 0.7, "HSE06, relaxed": 0.57}, "barrier_eV": {"r²SCAN": 1.77, "HSE06": 1.9, "DD-PBE0": 1.92, "HISS": 2.17, "HSE06, relaxed": 1.89}, "barrier's_range_across_methods": {"eV": 0.41, "percent_of_their_mean": 21}, "zero-point_change_eV": -0.06, "rates": {"100 °C": {"prefactor_THz": 290.0, "log10_of_the_rate_per_second": {"r²SCAN": -9.4, "HSE06": -11.2, "DD-PBE0": -11.5, "HISS": -14.9, "HSE06, relaxed": -11.0}, "range_in_decades": 5.5, "H's_rate_over_D's": 4.6}, "250 °C": {"prefactor_THz": 81.0, "log10_of_the_rate_per_second": {"r²SCAN": -3.1, "HSE06": -4.4, "DD-PBE0": -4.6, "HISS": -7.0, "HSE06, relaxed": -4.3}, "range_in_decades": 3.9, "H's_rate_over_D's": 2.2}, "400 °C": {"prefactor_THz": 53.0, "log10_of_the_rate_per_second": {"r²SCAN": 0.5, "HSE06": -0.5, "DD-PBE0": -0.7, "HISS": -2.5, "HSE06, relaxed": -0.4}, "range_in_decades": 3.0, "H's_rate_over_D's": 1.8}}}]}], "note_on_the_runs": "A run of rough relaxations has up to four, with the time of all and the steps of the longest.", "run_times": ["rough r²SCAN relaxations of a search, in our DFT code, 26 runs (162 atoms): 306 to 694 s each on 8 vCPUs (AMD EPYC).", "rough r²SCAN bands, with their saddles and descents, in our DFT code, 47 runs (162 atoms): 184 to 2,009 s each on 8 vCPUs (AMD EPYC, Intel Xeon).", "r²SCAN saddle search and single point, in our DFT code, 4 runs (162 atoms): 281 to 345 s each on 8 vCPUs (AMD EPYC).", "single points in HSE06, DD-PBE0, HISS, with the search for lower states, in our DFT code, 6 runs (162 atoms): 35 to 94 s each on one H200.", "HSE06 saddle search and single point, in our DFT code, 3 runs (162 atoms): 26 to 35 s each on one H200.", "r²SCAN relaxation and single point, in our DFT code, 3 runs (162 atoms): 239 to 318 s each on 8 vCPUs (AMD EPYC, Intel Xeon).", "HSE06 relaxation and single point, in our DFT code, 3 runs (162 atoms): 21 to 33 s each on one H200.", "the whole cell's rough r²SCAN force constants, by finite differences, in our DFT code, 4 runs (162 atoms): 147 to 194 s each on one H200."]}